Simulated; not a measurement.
{"formula": "BiTa3(PO4)6", "space_group": "R3", "property": "effective masses", "method": {"name": "r²SCAN without spin–orbit coupling or phonons, as the bare bands' conductivity masses, averaged over each edge's carriers at 300 K", "program": "The DFT code and BoltzTraP2 26.3.1"}, "notes": ["A carrier's mass is the harmonic mean over directions.", "The distance to the next band is the least at one k-point, among the states within 0.1 eV of the edge.", "A density-of-states mass gives the effective density of states at 300 K, and can lie under the conductivity mass where a band isn't parabolic.", "Spin–orbit coupling on its heavy atoms can change the masses markedly.", "Coordinates of k are in the reciprocal axes of the conventional cell.", "The remaining notes are on the crystal's structure and ground state.", "With spin–orbit coupling a gap in r²SCAN is usually too narrow, so it needn't be nearer the real one than the gap without."], "caution": "Some of these results are doubtful; see the notes after them.", "values": {"electron_mass_mₑ": 6.5, "electron_masses_by_direction_mₑ": {"in the ab plane": 5.8, "along c": 9.0}, "electron_density_of_states_mass_mₑ": 6.9, "effective_density_of_conduction_states_at_300_K_per_cm3": 4.6e+20, "conduction_bottom_at": "zone-boundary point k = (0, 0, 1.5)", "distance_to_the_next_conduction_band_eV": 0.0, "hole_mass_mₑ": 22, "hole_masses_by_direction_mₑ": {"in the ab plane": 22, "along c": 23}, "hole_density_of_states_mass_mₑ": 15, "effective_density_of_valence_states_at_300_K_per_cm3": 1.5e+21, "valence_top_at": "Γ", "distance_to_the_next_valence_band_eV": 0.7}, "structure": {"cell": {"a": 8.741, "c": 22.483}, "sites": [["Bi", "3a", 0, 0, 0.0001], ["Ta", "3a", 0, 0, 0.2223], ["Ta", "3a", 0, 0, 0.5051], ["Ta", "3a", 0, 0, 0.7221], ["P", "9b", 0.0451, 0.6669, 0.7816], ["P", "9b", 0.0772, 0.3852, 0.2802], ["O", "9b", 0.0201, 0.1874, 0.2745], ["O", "9b", 0.0241, 0.82, 0.4611], ["O", "9b", 0.0597, 0.8491, 0.77], ["O", "9b", 0.0676, 0.834, 0.0629], ["O", "9b", 0.1586, 0.4093, 0.6146], ["O", "9b", 0.158, 0.6873, 0.8374], ["O", "9b", 0.1905, 0.4702, 0.2248], ["O", "9b", 0.1951, 0.4597, 0.3361]], "relaxed_in": "r²SCAN", "starting_structure": "a guess, made by putting other elements into another crystal's structure, and relaxing or resizing it with learned potentials"}, "ground_state": {"method": "r²SCAN", "program": "dft", "energy_above_hull_meV_per_atom": 0, "magnetic_order": "none"}, "notes_on_the_results": {"notes": ["The valence band comes within 0.02 eV of its top at the zone-boundary point k = (0, 0, 1.5) too.", "The remaining notes are on the crystal's structure and ground state.", "Without spin–orbit coupling, a wide gap in r²SCAN of an oxide of Bi is typically within about 10% of the measured edge of absorption."], "on_the_method": {"known_error": "We have no test on bands as narrow as its electrons' and holes', whose masses depend strongly on the functional, and whose real carriers often hop as small polarons."}}, "run_times": {"this_property": ["r²SCAN single point with band energies, 5 runs (34 atoms, 25 k-points): from 23 s (bands at 23 k-points) to 2.4 min (bands at 320 k-points) on 16 vCPUs (AMD EPYC), summing to 7.1 min.", "r²SCAN single point with band energies (34 atoms, 25 k-points, bands at 1 k-point): 22 s on 4 vCPUs (AMD EPYC).", "BoltzTraP2, band interpolation and Boltzmann transport (34 atoms, 7 bands, 216 irreducible k-points): 6 s on 4 vCPUs (AMD EPYC).", "Together these used 1.9 vCPU-hours."]}}